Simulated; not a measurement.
{"material": "Fm-3m LaAs(100) on P6₃/mmc Sc₂O₂S(0001)", "family": "junctions of semiconductors and insulators", "design": {"substrate": "Sc2O2S", "film": "LaAs", "fit": 1}, "method": "Our DFT code. r²SCAN+rVV10 with PAW at 480 eV and a dipole correction, on two stoichiometric slabs that meet at one interface, in vacuum. A metal's slab is about 12 Å thick, and another's about 18 to 22 Å, or less in the densest crystals. The learned potential PET-MAD, with D3, thins the strained film, relaxes each slab's far face, and searches the placings of a few stored endings. It moves a magnetic metal, and some other magnets, only as a whole, and those thin as a usual metal does. For up to three pairs of endings, DFT then relaxes up to 6 Å on each side of the interface, with the rest of the film rigid, and the same atoms of each slab alone. The values are those of the pair with the highest work of separation less the cost of its two cuts, which is the potential's less what the bare slabs gain in DFT. Band edges are the unstrained bulk crystals' in HSE06, plus spin–orbit shifts from r²SCAN in VASP where an element is as heavy as Cu (in a magnet, only with Se, Br, Te or I). They are lined up by the atoms' potentials in each slab's middle, and followed to the interface along any field there. Where a metal's carriers enter r²SCAN's own bands, they are read just behind the relaxed atoms. The crystals were relaxed once beforehand in VASP's r²SCAN+rVV10, and PET-MAD ranked their faces.", "check_against_measurements": {"summary": "The valence offsets were compared with published measurements on 103 pairs, whatever face was measured, and the conduction offsets on 40, many of them derived from measured gaps. They were 0.91 and 0.93 eV off (root mean square). Half of the valence offsets were within 0.38 eV, but 19 missed by over 1 eV, and the worst by 3.9 eV. Sorted afterwards, those with a face that is said to be made neutral by a partly filled plane, or with a warning of a field, did no better than predicting no change, and those with a gap of over 6 eV were about 1.2 eV off. The work and the dipole are unchecked. About a fifth of the library was added after this comparison: most of its magnets, ordered alloys and semimetals, every crystal of over 24 atoms, and those with Pr, Nd or a noble gas.", "properties": {"valence offset": {"bar": "missed, with a mean error in a change of 0.92 eV, against a bar of 0.35 and 1.76 for predicting no change", "least_change_taken_as_resolved": "0.95 eV"}, "conduction offset": {"bar": "missed, with a mean error in a change of 0.70 eV, against a bar of 0.35 and 1.42 for predicting no change", "least_change_taken_as_resolved": "0.95 eV"}}}, "known_limit": "Our DFT code often warns that a k-mesh, which is shifted off Γ, lacks the crystal's symmetry. For 107 bulk crystals with that warning, the HSE06 gaps were within 0.1 eV of VASP's. Its effect on the slabs is untested.", "no_result": "LaAs has no gap in HSE06 with spin–orbit coupling.", "run_times": ["structure search with the learned potential PET-MAD and D3 (123 atoms): 149 s on 16 vCPUs (AMD EPYC).", "r²SCAN+rVV10 potentials and edges of a bulk crystal in our DFT code, 2 runs (2 to 10 atoms): 5 to 7 s each on 16 vCPUs (AMD EPYC, Intel Xeon).", "HSE06 band edges of a bulk crystal in our DFT code, 2 runs (2 to 10 atoms): 5 to 10 s each on 16 vCPUs (AMD EPYC)."]}